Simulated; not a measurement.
{"series": "Pairs of Zr on a site of Al with a defect between the sites in wurtzite AlN, at the charge 0", "what_changes": "the partner", "about": "These values are gathered from the members' own records, and the series may have further members that aren't given here. A pair of members is compared in the methods that have both. The methods disagree on it if two put it in opposite orders, each by more than any stated margin, and it's otherwise too close to tell if one is within that margin. Signs are counted likewise. A percentage is null where the mean size is within the margin. Agreement between methods doesn't show that they're right.", "quantities": [{"quantity": "the relaxation volume, in Å³", "methods_and_checks": ["Plane-wave PAW DFT, from supercells' stresses, with each method on its own lattice. Against measurements, and as a share of their mean size, HSE06 missed the volumes of 12 dopants in Si, Ge, GaAs and diamond by 20% on average, the pressure shifts of 16 levels in Si, Ge, GaAs and InP by 19%, and the traceless dipoles of 6 defects in Si and diamond by 26%, with every clear sign right. Most of those levels' shifts are largely the band's own. No other host was checked, and so no oxide or nitride."], "members": [{"member": "an interstitial H", "HSE06": 11.3, "DD-r²SCAN": 11.5, "r²SCAN": 11.6}, {"member": "an interstitial N", "HSE06": 17.3, "DD-r²SCAN": 17.4, "r²SCAN": 17.8}], "agreement": {"margin": 0.7, "all methods": {"on_each_member's_sign": {"agree": 2, "disagree": 0}, "on_each_pair's_order": {"agree": 1, "disagree": 0}}, "DD-r²SCAN against HSE06": {"on_each_member's_sign": {"agree": 2, "disagree": 0}, "on_each_pair's_order": {"agree": 1, "disagree": 0}, "mean_difference": 0.15, "mean_absolute_difference_as_percent_of_the_mean_size": 1.0, "mean_absolute_difference_in_changes_between_members_as_percent_of_their_mean_size": 1.7}, "r²SCAN against HSE06": {"on_each_member's_sign": {"agree": 2, "disagree": 0}, "on_each_pair's_order": {"agree": 1, "disagree": 0}, "mean_difference": 0.4, "mean_absolute_difference_as_percent_of_the_mean_size": 2.8, "mean_absolute_difference_in_changes_between_members_as_percent_of_their_mean_size": 3.3}}}]}